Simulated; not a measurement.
{"material": "P6₃/mmc MoTe₂(0001) on Cmm2 V₂MoO₈(010)", "family": "junctions of semiconductors and insulators", "design": {"substrate": "V2MoO8", "film": "MoTe2", "fit": 1}, "method": "One abrupt interface between two stoichiometric slabs in vacuum, at 0 K, with the film strained to the substrate. Indices are on the axes of each space group's standard setting. Each crystal was relaxed beforehand in r²SCAN+rVV10 in VASP. The learned potential PET-MAD ranked its faces and endings, and with D3 chose the arrangement, and but for magnetic metals and some other magnets set the film's thinning and inner displacements and each slab's far face, which DFT holds as they are. r²SCAN+rVV10 in our DFT code (PAW, 480 eV, dipole correction) relaxed up to 6 Å on each side of the interface, and the same atoms of each slab alone, for up to three pairs of endings. The values are those of the pair with the highest work of separation less the cost of its two cuts, which is the potential's less what the bare slabs gain in DFT. Band edges are those of the unstrained bulk crystals in HSE06, plus any spin–orbit shift from r²SCAN in VASP, lined up by the atoms' potentials in each slab's middle, and followed to the interface along any field there.", "check_against_measurements": {"summary": "The valence offsets were compared with published measurements on 103 pairs, whatever face was measured, and the conduction offsets on 40, many of them derived from measured gaps. They were 0.91 and 0.93 eV off (root mean square). Half of the valence offsets were within 0.38 eV, but 19 missed by over 1 eV, and the worst by 3.9 eV. Sorted afterwards, those with a face that is said to be made neutral by a partly filled plane, or with a warning of a field, did no better than predicting no change, and those with a gap of over 6 eV were about 1.2 eV off. The work and the dipole are unchecked. About a fifth of the library was added after this comparison: most of its magnets, ordered alloys and semimetals, every crystal of over 24 atoms, and those with Pr, Nd or a noble gas.", "properties": {"valence offset": {"bar": "missed, with a mean error in a change of 0.92 eV, against a bar of 0.35 and 1.76 for predicting no change", "least_change_taken_as_resolved": "0.95 eV"}, "conduction offset": {"bar": "missed, with a mean error in a change of 0.70 eV, against a bar of 0.35 and 1.42 for predicting no change", "least_change_taken_as_resolved": "0.95 eV"}}}, "known_limit": "Our DFT code often warns that a k-mesh, which is shifted off Γ, lacks the crystal's symmetry. For 107 bulk crystals with that warning, the HSE06 gaps were within 0.1 eV of VASP's. Its effect on the slabs is untested.", "warnings": ["Nothing tests how far the two crystals would react in time, or whether this interface could be grown. Other faces, endings or oxygen contents can give very different values."], "caution": "Some of these results are doubtful; see the notes after them.", "substrate": {"formula": "V2MoO8", "space_group": "Cmm2", "lattice_lengths_A": [3.654, 19.198, 3.999], "face": "(010)", "cells_in_the_ending": 1, "outer_planes_before_relaxing": "O, VO at 0.4 Å, O at 2.1 Å", "on_the_relaxed_bare_face": "each element's outermost atom lies at a depth of 0.0 Å for O, 0.8 Å for V and 4.5 Å for Mo", "hse06_gap_eV": 1.95, "r2scan_rvv10_gap_without_spin_orbit_coupling_eV": 1.01, "spin_orbit_coupling_included": true, "bare_ionisation_energy_eV": 8.52, "bare_electron_affinity_eV": 6.57}, "film": {"formula": "MoTe2", "space_group": "P6_3/mmc", "lattice_lengths_A": [3.546, 3.546, 14.239], "face": "(0001)", "cells_in_the_ending": 1, "outer_planes_before_relaxing": "Te, Mo at 1.8 Å", "on_the_relaxed_bare_face": "each element's outermost atom lies at a depth of 0.0 Å for Te and 1.8 Å for Mo", "note": "The lattice lengths are the unstrained crystal's, and the bare levels the strained film's.", "hse06_gap_eV": 1.21, "r2scan_rvv10_gap_without_spin_orbit_coupling_eV": 0.9, "spin_orbit_coupling_included": true, "bare_ionisation_energy_eV": 5.14, "bare_electron_affinity_eV": 3.93}, "fit": "4 cells of MoTe₂(0001) on 3 of V₂MoO₈(010), with [11-20] along [100], in 43.8 Å² and 147 atoms; the film is strained by +3.1% and −2.3% in the plane and +0.0% along its normal", "values": {"valence_offset_eV": 1.51, "conduction_offset_eV": 0.77, "work_of_separation_J_per_m2": 0.4, "shortest_distance_across_A": 3.16, "interface_dipole_eV": -1.87, "alignment": "staggered (type II), with the lower conduction edge in V₂MoO₈ and the higher valence edge in MoTe₂"}, "standard_errors": {"valence_offset_eV": 0.2, "conduction_offset_eV": 0.2, "interface_dipole_eV": 0.2}, "definitions": {"valence_offset_eV": "The film's valence edge less the substrate's.", "conduction_offset_eV": "The film's conduction edge less the substrate's.", "work_of_separation_J_per_m2": "The energy to part the interface into two relaxed slabs, with the film still strained.", "shortest_distance_across_A": "The shortest distance between an atom of the substrate and one of the film.", "interface_dipole_eV": "How far joining raises the film's levels against the substrate's, from where a common vacuum level puts them.", "standard_errors": "Rough allowances for tied endings, a field in a slab, charge in r²SCAN's bands or a semimetal's gap on the k-mesh. They aren't statistical, and leave out the method's own error."}, "search": ["the learned potential PET-MAD, with D3's dispersion, relaxed 32 placings, and has a work of separation of 0.55 J/m² for this one", "V₂MoO₈ ends, before relaxing and in one cell of its face, in O, VO at 0.4 Å, O at 2.1 Å", "MoTe₂ ends, before relaxing and in one cell of its face, in Te, Mo at 1.8 Å"], "other_endings": [], "bonding": "shortest distance across 3.16 Å (Te–O, the film's atom first); contacts within 1.17 times their covalent radii and 0.7 Å of both atoms' shortest: none", "structure": {"cell_A": [[3.654, 0.0, 0.0], [0.0, 11.997, 0.0], [0.0, 0.0, 69.12]], "symbols": "O V O O Mo O O O O V O O V O O Mo O O O O V O O V O O Mo O O O O V O O V O O Mo O O O O V O O V O O Mo O O O O V O O V O O Mo O O O O V O O V O O Mo O O O O V O O V O O Mo O O O O V O O V O O Mo O O O O V O Te Mo Te Te Mo Te Te Mo Te Te Mo Te Te Mo Te Te Mo Te Te Mo Te Te Mo Te Te Mo Te Te Mo Te Te Mo Te Te Mo Te Te Mo Te Te Mo Te Te Mo Te Te Mo Te", "substrate_atoms": 99, "positions_from_the_learned_potential_A": [[1.7, 3.45, 7.05], [0.07, 3.78, 7.46], [3.59, 1.37, 7.22], [3.65, 3.6, 9.19], [3.52, 3.91, 11.06], [3.57, 1.61, 11.06], [1.77, 3.53, 11.07], [3.65, 3.6, 12.93], [0.0, 1.58, 14.65], [0.0, 3.97, 14.66], [1.83, 3.65, 15.06], [0.0, 3.65, 16.64], [1.83, 3.97, 17.04], [1.83, 1.58, 17.05], [1.83, 3.6, 18.77], [1.83, 3.9, 20.65], [1.83, 1.6, 20.65], [0.0, 3.53, 20.65], [1.83, 3.6, 22.53], [1.83, 1.58, 24.25], [1.83, 3.97, 24.26], [0.0, 3.65, 24.66], [1.83, 3.65, 26.24], [3.65, 3.97, 26.64], [0.0, 1.58, 26.65], [0.0, 3.6, 28.37], [0.14, 3.95, 30.28], [0.02, 1.51, 30.35], [1.87, 3.52, 30.18], [0.01, 3.7, 32.07], [0.02, 0.9, 34.42], [3.4, 2.61, 33.59], [1.78, 2.31, 33.25], [1.7, 7.45, 7.05], [0.07, 7.78, 7.46], [3.59, 5.37, 7.22], [3.65, 7.6, 9.19], [3.52, 7.91, 11.06], [3.57, 5.61, 11.06], [1.77, 7.53, 11.07], [3.65, 7.6, 12.93], [0.0, 5.58, 14.65], [0.0, 7.97, 14.66], [1.83, 7.65, 15.06], [0.0, 7.65, 16.64], [1.83, 7.97, 17.04], [1.83, 5.58, 17.05], [1.83, 7.6, 18.77], [1.83, 7.9, 20.65], [1.83, 5.6, 20.65], [0.0, 7.53, 20.65], [1.83, 7.6, 22.53], [1.83, 5.58, 24.25], [1.83, 7.97, 24.26], [0.0, 7.65, 24.66], [1.83, 7.65, 26.24], [3.65, 7.97, 26.64], [0.0, 5.58, 26.65], [0.0, 7.6, 28.37], [3.65, 7.84, 30.18], [0.08, 5.67, 30.24], [1.85, 7.51, 30.35], [0.04, 7.65, 32.25], [3.42, 3.62, 34.84], [0.12, 7.69, 33.9], [1.8, 7.2, 34.28], [1.7, 11.45, 7.05], [0.07, 11.78, 7.46], [3.59, 9.36, 7.22], [3.65, 11.6, 9.19], [3.52, 11.91, 11.06], [3.57, 9.61, 11.06], [1.77, 11.53, 11.07], [3.65, 11.6, 12.93], [0.0, 9.58, 14.65], [0.0, 11.97, 14.66], [1.83, 11.65, 15.06], [0.0, 11.65, 16.64], [1.83, 11.97, 17.04], [1.83, 9.58, 17.05], [1.83, 11.6, 18.77], [1.83, 11.9, 20.65], [1.83, 9.6, 20.65], [0.0, 11.53, 20.65], [1.83, 11.6, 22.53], [1.83, 9.58, 24.25], [1.83, 11.97, 24.26], [0.0, 11.65, 24.66], [1.83, 11.65, 26.24], [3.65, 11.97, 26.64], [0.0, 9.58, 26.65], [0.0, 11.6, 28.37], [0.03, 11.83, 30.21], [0.01, 9.55, 30.23], [1.83, 11.45, 30.29], [3.61, 11.4, 32.19], [0.07, 9.27, 34.32], [3.49, 11.3, 33.85], [1.87, 11.03, 34.18], [1.8, 10.68, 62.07], [3.63, 11.66, 60.28], [1.8, 10.68, 58.49], [3.62, 11.63, 55.01], [1.79, 10.65, 53.22], [3.62, 11.63, 51.42], [1.79, 10.65, 47.89], [3.62, 11.63, 46.1], [1.8, 10.65, 44.31], [3.58, 11.61, 40.83], [1.75, 10.6, 39.07], [3.57, 11.56, 37.28], [3.63, 1.68, 62.07], [1.8, 2.66, 60.28], [3.63, 1.68, 58.49], [1.79, 2.63, 55.01], [3.62, 1.65, 53.22], [1.79, 2.63, 51.42], [3.62, 1.66, 47.89], [1.8, 2.64, 46.1], [3.62, 1.66, 44.31], [1.74, 2.61, 40.77], [3.56, 1.62, 39.0], [1.73, 2.56, 37.19], [1.8, 4.68, 62.07], [3.63, 5.66, 60.28], [1.8, 4.68, 58.49], [3.62, 5.63, 55.01], [1.79, 4.65, 53.22], [3.62, 5.63, 51.42], [1.79, 4.66, 47.89], [3.62, 5.64, 46.1], [1.8, 4.66, 44.31], [3.58, 5.56, 40.76], [1.75, 4.61, 38.95], [3.58, 5.62, 37.18], [3.63, 7.68, 62.07], [1.8, 8.66, 60.28], [3.63, 7.68, 58.49], [1.79, 8.63, 55.01], [3.62, 7.65, 53.22], [1.79, 8.63, 51.42], [3.62, 7.66, 47.89], [1.8, 8.63, 46.1], [3.62, 7.66, 44.31], [1.76, 8.57, 40.83], [3.58, 7.61, 39.03], [1.76, 8.61, 37.26]], "relaxed_positions_A": [[1.7, 3.45, 7.05], [0.07, 3.78, 7.46], [3.59, 1.37, 7.22], [3.65, 3.6, 9.19], [3.52, 3.91, 11.06], [3.57, 1.61, 11.06], [1.77, 3.53, 11.07], [3.65, 3.6, 12.93], [0.0, 1.58, 14.65], [0.0, 3.97, 14.66], [1.83, 3.65, 15.06], [0.0, 3.65, 16.64], [1.83, 3.97, 17.04], [1.83, 1.58, 17.05], [1.83, 3.6, 18.77], [1.83, 3.9, 20.65], [1.83, 1.6, 20.65], [0.0, 3.53, 20.65], [1.83, 3.6, 22.53], [1.83, 1.58, 24.25], [1.83, 3.97, 24.26], [0.0, 3.65, 24.66], [1.83, 3.65, 26.24], [3.65, 3.97, 26.64], [0.0, 1.58, 26.65], [0.0, 3.6, 28.37], [0.15, 3.93, 30.29], [0.06, 1.52, 30.35], [1.88, 3.49, 30.16], [-0.0, 3.68, 32.07], [0.02, 0.86, 34.42], [3.4, 2.57, 33.58], [1.78, 2.25, 33.22], [1.7, 7.45, 7.05], [0.07, 7.78, 7.46], [3.59, 5.37, 7.22], [3.65, 7.6, 9.19], [3.52, 7.91, 11.06], [3.57, 5.61, 11.06], [1.77, 7.53, 11.07], [3.65, 7.6, 12.93], [0.0, 5.58, 14.65], [0.0, 7.97, 14.66], [1.83, 7.65, 15.06], [0.0, 7.65, 16.64], [1.83, 7.97, 17.04], [1.83, 5.58, 17.05], [1.83, 7.6, 18.77], [1.83, 7.9, 20.65], [1.83, 5.6, 20.65], [0.0, 7.53, 20.65], [1.83, 7.6, 22.53], [1.83, 5.58, 24.25], [1.83, 7.97, 24.26], [0.0, 7.65, 24.66], [1.83, 7.65, 26.24], [3.65, 7.97, 26.64], [0.0, 5.58, 26.65], [0.0, 7.6, 28.37], [3.66, 7.83, 30.2], [0.09, 5.65, 30.25], [1.86, 7.5, 30.34], [0.03, 7.6, 32.23], [3.42, 3.59, 34.8], [0.12, 7.65, 33.88], [1.77, 7.15, 34.26], [1.7, 11.45, 7.05], [0.07, 11.78, 7.46], [3.59, 9.36, 7.22], [3.65, 11.6, 9.19], [3.52, 11.91, 11.06], [3.57, 9.61, 11.06], [1.77, 11.53, 11.07], [3.65, 11.6, 12.93], [0.0, 9.58, 14.65], [0.0, 11.97, 14.66], [1.83, 11.65, 15.06], [0.0, 11.65, 16.64], [1.83, 11.97, 17.04], [1.83, 9.58, 17.05], [1.83, 11.6, 18.77], [1.83, 11.9, 20.65], [1.83, 9.6, 20.65], [0.0, 11.53, 20.65], [1.83, 11.6, 22.53], [1.83, 9.58, 24.25], [1.83, 11.97, 24.26], [0.0, 11.65, 24.66], [1.83, 11.65, 26.24], [3.65, 11.97, 26.64], [0.0, 9.58, 26.65], [0.0, 11.6, 28.37], [0.08, 11.83, 30.22], [0.03, 9.53, 30.25], [1.85, 11.45, 30.27], [3.62, 11.41, 32.16], [0.06, 9.24, 34.31], [3.5, 11.27, 33.84], [1.87, 11.0, 34.16], [1.74, 10.65, 62.12], [3.57, 11.63, 60.33], [1.75, 10.65, 58.54], [3.57, 11.6, 55.06], [1.74, 10.62, 53.27], [3.56, 11.6, 51.47], [1.74, 10.63, 47.94], [3.57, 11.6, 46.15], [1.74, 10.63, 44.36], [3.58, 11.57, 40.91], [1.75, 10.57, 39.14], [3.58, 11.51, 37.35], [3.57, 1.66, 62.12], [1.74, 2.63, 60.33], [3.57, 1.66, 58.54], [1.74, 2.6, 55.06], [3.56, 1.62, 53.27], [1.74, 2.6, 51.47], [3.57, 1.63, 47.94], [1.74, 2.61, 46.15], [3.57, 1.63, 44.36], [1.74, 2.57, 40.85], [3.57, 1.58, 39.08], [1.74, 2.52, 37.25], [1.74, 4.66, 62.12], [3.57, 5.63, 60.33], [1.75, 4.66, 58.54], [3.57, 5.6, 55.06], [1.74, 4.62, 53.27], [3.56, 5.6, 51.47], [1.74, 4.63, 47.94], [3.57, 5.61, 46.15], [1.74, 4.63, 44.36], [3.57, 5.52, 40.83], [1.75, 4.57, 39.02], [3.57, 5.59, 37.25], [3.57, 7.65, 62.12], [1.74, 8.63, 60.33], [3.57, 7.65, 58.54], [1.74, 8.6, 55.06], [3.56, 7.62, 53.27], [1.74, 8.6, 51.47], [3.57, 7.63, 47.94], [1.74, 8.61, 46.15], [3.57, 7.63, 44.36], [1.75, 8.53, 40.91], [3.58, 7.59, 39.1], [1.76, 8.58, 37.32]], "largest_force_eV_per_A": 0.079}, "notes_on_the_results": {"warnings": ["Alone, the slab of V₂MoO₈ has states deep in its gap, as a face that isn't fully reconstructed does. Its bare levels, the dipole and the work may therefore be far from a real surface's, and so may the line-up where the crystals hardly bond.", "In r²SCAN's narrower gaps the two crystals' bands overlap, so charge that passes between them may make the offsets too small.", "The joined cell has rearranged, moving an atom of O in V₂MoO₈ by 2.2 Å, and another search could end elsewhere.", "Alone, the slab of V₂MoO₈ has rearranged, moving an atom of O by 2.3 Å, much as in the joined cell. Its bare levels are that slab's, and the work is measured against it."]}, "run_times": ["structure search with the learned potential PET-MAD and D3 (147 atoms): 337 s on 16 vCPUs (Intel Xeon).", "r²SCAN+rVV10 potentials and edges of a bulk crystal in our DFT code, 2 runs (6 to 11 atoms): 4 to 14 s each on 16 vCPUs (AMD EPYC, Intel Xeon).", "HSE06 band edges of a bulk crystal in our DFT code, 2 runs (6 to 11 atoms): 19 to 31 s each on 16 vCPUs (Intel Xeon).", "r²SCAN+rVV10 relaxation of a slab in our DFT code, 3 runs (48 to 147 atoms): 37 to 1,275 s each on 16 vCPUs (AMD EPYC).", "r²SCAN+rVV10 single point of a slab in our DFT code, 3 runs (48 to 147 atoms): 32 to 376 s each on 16 vCPUs (AMD EPYC)."]}